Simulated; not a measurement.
{"material": "C2/c SrSiO₃(11-1) on R-3m NaYS₂(10-11)", "family": "junctions of semiconductors and insulators", "design": {"substrate": "NaYS2", "film": "SrSiO3", "fit": 1}, "method": "One abrupt interface between two stoichiometric slabs in vacuum, at 0 K, with the film strained to the substrate. Indices are on the axes of each space group's standard setting. Each crystal was relaxed beforehand in r²SCAN+rVV10 in VASP. The learned potential PET-MAD ranked its faces and endings, and with D3 chose the arrangement, and but for magnetic metals and some other magnets set the film's thinning and inner displacements and each slab's far face, which DFT holds as they are. r²SCAN+rVV10 in our DFT code (PAW, 480 eV, dipole correction) relaxed up to 6 Å on each side of the interface, and the same atoms of each slab alone, for up to three pairs of endings. The values are those of the pair with the highest work of separation less the cost of its two cuts, which is the potential's less what the bare slabs gain in DFT. Band edges are those of the unstrained bulk crystals in HSE06, plus any spin–orbit shift from r²SCAN in VASP, lined up by the atoms' potentials in each slab's middle, and followed to the interface along any field there.", "check_against_measurements": {"summary": "The valence offsets were compared with published measurements on 103 pairs, whatever face was measured, and the conduction offsets on 40, many of them derived from measured gaps. They were 0.91 and 0.93 eV off (root mean square). Half of the valence offsets were within 0.38 eV, but 19 missed by over 1 eV, and the worst by 3.9 eV. Sorted afterwards, those with a face that is said to be made neutral by a partly filled plane, or with a warning of a field, did no better than predicting no change, and those with a gap of over 6 eV were about 1.2 eV off. The work and the dipole are unchecked. About a fifth of the library was added after this comparison: most of its magnets, ordered alloys and semimetals, every crystal of over 24 atoms, and those with Pr, Nd or a noble gas.", "properties": {"valence offset": {"bar": "missed, with a mean error in a change of 0.92 eV, against a bar of 0.35 and 1.76 for predicting no change", "least_change_taken_as_resolved": "0.95 eV"}, "conduction offset": {"bar": "missed, with a mean error in a change of 0.70 eV, against a bar of 0.35 and 1.42 for predicting no change", "least_change_taken_as_resolved": "0.95 eV"}}}, "known_limit": "Our DFT code often warns that a k-mesh, which is shifted off Γ, lacks the crystal's symmetry. For 107 bulk crystals with that warning, the HSE06 gaps were within 0.1 eV of VASP's. Its effect on the slabs is untested.", "warnings": ["Only those faces of SrSiO₃ that have small cells were tried, so it may have one of lower energy.", "Nothing tests how far the two crystals would react in time, or whether this interface could be grown. Other faces, endings or oxygen contents can give very different values."], "caution": "Some of these results are doubtful; see the notes after them.", "substrate": {"formula": "NaYS2", "space_group": "R-3m", "lattice_lengths_A": [3.959, 3.959, 19.667], "face": "(10-11)", "cells_in_the_ending": 2, "outer_planes_before_relaxing": "Na, S₂ at 0.8 Å, Y₂ at 1.7 Å, S₂ at 2.6 Å", "on_the_relaxed_bare_face": "each element's outermost atom lies at a depth of 0.0 Å for Na, 0.5 Å for S and 1.5 Å for Y", "hse06_gap_eV": 3.18, "r2scan_rvv10_gap_without_spin_orbit_coupling_eV": 2.63, "spin_orbit_coupling_included": true, "bare_ionisation_energy_eV": 5.75, "bare_electron_affinity_eV": 2.56}, "film": {"formula": "SrSiO3", "space_group": "C2/c", "lattice_lengths_A": [12.29, 7.119, 10.878], "face": "(11-1)", "cells_in_the_ending": 1, "outer_planes_before_relaxing": "O, SiO₂ at 1.2 Å, Sr₂ at 1.6 Å, O₂ at 2.0 Å (the cut goes through a plane of SrSiO₃, and leaves it partly filled, with SrSiO₂)", "on_the_relaxed_bare_face": "each element's outermost atom lies at a depth of 0.0 Å for O, 1.0 Å for Si and 1.5 Å for Sr", "note": "The lattice lengths are the unstrained crystal's, and the bare levels the strained film's.", "hse06_gap_eV": 6.46, "r2scan_rvv10_gap_without_spin_orbit_coupling_eV": 5.24, "spin_orbit_coupling_included": true, "bare_ionisation_energy_eV": 7.93, "bare_electron_affinity_eV": 1.47}, "fit": "2 cells of SrSiO₃(11-1) on 6 of NaYS₂(10-11), with [1-10] along [01-1-1], in 158.1 Å² and 384 atoms; the film is strained by +4.0% and −2.2% in the plane and −0.5% along its normal", "values": {"valence_offset_eV": -1.99, "conduction_offset_eV": 1.29, "work_of_separation_J_per_m2": 0.71, "shortest_distance_across_A": 2.19, "interface_dipole_eV": 0.2, "alignment": "straddling (type I), with the lower conduction edge in NaYS₂ and the higher valence edge in NaYS₂"}, "standard_errors": {}, "definitions": {"valence_offset_eV": "The film's valence edge less the substrate's.", "conduction_offset_eV": "The film's conduction edge less the substrate's.", "work_of_separation_J_per_m2": "The energy to part the interface into two relaxed slabs, with the film still strained.", "shortest_distance_across_A": "The shortest distance between an atom of the substrate and one of the film.", "interface_dipole_eV": "How far joining raises the film's levels against the substrate's, from where a common vacuum level puts them."}, "search": ["the learned potential PET-MAD, with D3's dispersion, relaxed 32 placings, and has a work of separation of 0.76 J/m² for this one", "NaYS₂(10-11) is made neutral by a partly filled outer plane, and ends, before relaxing and in 2 cells of its face, in Na, S₂ at 0.8 Å, Y₂ at 1.7 Å, S₂ at 2.6 Å", "SrSiO₃ ends, before relaxing and in one cell of its face, in O, SiO₂ at 1.2 Å, Sr₂ at 1.6 Å, O₂ at 2.0 Å (the cut goes through a plane of SrSiO₃, and leaves it partly filled, with SrSiO₂)"], "other_endings": [], "bonding": "shortest distance across 2.19 Å (O–Y, the film's atom first); contacts within 1.17 times their covalent radii and 0.7 Å of both atoms' shortest: O–Y 1.9 per nm² at 2.19–2.57 Å, O–Na 3.2 per nm² at 2.22–2.58 Å, Si–Na 1.9 per nm² at 2.82–3.15 Å, Sr–S 2.5 per nm² at 2.89–3.04 Å, Sr–Y 0.6 per nm² at 4.02 Å", "structure": {"cell_A": [[-1.979, 6.654, 0.0], [-21.773, -6.654, 0.0], [0.0, 0.0, 57.6]], "symbols": "Na S S Y Y S S Na Na S S Y Y S S Na Na S S Y Y S S Na Na S S Y Y S S Na Na S S Y Y S S Na Na S S Y Y S S Na Na S S Y Y S S Na Na S S Y Y S S Na Na S S Y Y S S Na Na S S Y Y S S Na Na S S Y Y S S Na Na S S Y Y S S Na Na S S Y Y S S Na Na S S Y Y S S Na Na S S Y Y S S Na Na S S Y Y S S Na Na S S Y Y S S Na Na S S Y Y S S Na O O Si O Sr Sr O O O Si O Si O O Sr Sr O O Si O Si O O O Sr Sr O O Si O O Si O O Sr Sr O O O Si O Si O O Sr Sr O O Si O Si O O O Sr Sr O O Si O O Si O O Sr Sr O O O Si O Si O O Sr Sr O O Si O Si O O O Sr Sr O O Si O O Si O O Sr Sr O O O Si O Si O O Sr Sr O O Si O Si O O O Sr Sr O Si O O O O Si O Sr Sr O O O Si O Si O O Sr Sr O O Si O Si O O O Sr Sr O O Si O O Si O O Sr Sr O O O Si O Si O O Sr Sr O O Si O Si O O O Sr Sr O O Si O O Si O O Sr Sr O O O Si O Si O O Sr Sr O O Si O Si O O O Sr Sr O O Si O O Si O O Sr Sr O O O Si O Si O O Sr Sr O O Si O Si O O O Sr Sr O Si O O", "substrate_atoms": 144, "positions_from_the_learned_potential_A": [[-5.97, 3.41, 6.8], [-3.99, 5.14, 7.32], [-5.9, -1.44, 7.28], [-7.94, -0.14, 8.3], [-3.94, -0.04, 8.35], [-5.96, 1.74, 9.02], [-1.95, 1.7, 9.07], [-3.93, 3.66, 9.83], [-7.95, 3.68, 9.82], [-1.97, 5.61, 10.78], [-3.97, -1.03, 10.79], [-5.94, 0.7, 11.6], [-1.97, 0.69, 11.59], [-3.96, 2.37, 12.46], [-7.92, 2.37, 12.46], [-1.98, 4.3, 13.29], [-5.94, 4.3, 13.29], [-5.94, -0.42, 14.11], [-1.98, -0.42, 14.11], [-3.96, 1.27, 14.98], [-7.92, 1.27, 14.98], [-1.98, 2.96, 15.84], [-5.94, 2.96, 15.84], [-5.94, -1.77, 16.66], [-3.96, 4.89, 16.66], [-3.96, 0.17, 17.49], [-7.92, 0.17, 17.49], [-1.98, 1.86, 18.35], [-5.94, 1.86, 18.35], [-7.92, 3.54, 19.22], [-3.96, 3.54, 19.22], [-3.96, -1.18, 20.04], [-1.98, 5.48, 20.04], [-1.98, 0.76, 20.86], [-5.94, 0.76, 20.86], [-7.95, 2.5, 21.8], [-3.99, 2.45, 21.74], [-5.92, 4.19, 22.5], [-1.99, 4.18, 22.5], [-2.02, -0.51, 23.52], [-6.01, -0.45, 23.24], [-7.92, 1.46, 24.31], [-3.97, 1.49, 24.34], [-6.0, 3.28, 25.09], [-1.97, 3.27, 24.96], [-3.89, 4.78, 26.07], [-6.06, -1.67, 25.46], [-4.29, -0.05, 26.65], [-11.91, -3.25, 6.8], [-9.93, -1.52, 7.32], [-13.82, -1.44, 7.28], [-15.86, -0.14, 8.3], [-11.85, -0.04, 8.35], [-13.88, 1.74, 9.02], [-9.87, 1.7, 9.07], [-9.86, -2.99, 9.83], [-13.88, -2.98, 9.82], [-7.91, -1.04, 10.78], [-11.89, -1.03, 10.79], [-13.86, 0.7, 11.6], [-9.89, 0.69, 11.59], [-11.88, 2.37, 12.46], [-15.83, 2.37, 12.46], [-7.92, -2.36, 13.29], [-11.88, -2.36, 13.29], [-13.86, -0.42, 14.11], [-9.9, -0.42, 14.11], [-11.88, 1.27, 14.98], [-15.83, 1.27, 14.98], [-9.9, 2.96, 15.84], [-13.86, 2.96, 15.84], [-13.86, -1.77, 16.66], [-9.9, -1.77, 16.66], [-11.88, 0.17, 17.49], [-15.83, 0.17, 17.49], [-9.9, 1.86, 18.35], [-13.86, 1.86, 18.35], [-13.86, -3.11, 19.22], [-11.88, 3.54, 19.22], [-11.88, -1.18, 20.04], [-7.92, -1.18, 20.04], [-9.9, 0.76, 20.86], [-13.86, 0.76, 20.86], [-15.83, 2.41, 21.76], [-11.83, 2.41, 21.79], [-11.87, -2.51, 22.59], [-9.97, 4.1, 22.64], [-9.78, -0.55, 23.6], [-13.85, -0.64, 23.55], [-15.71, 1.27, 24.3], [-11.87, 1.36, 24.44], [-11.87, -3.5, 25.01], [-9.78, 3.12, 25.39], [-9.97, -2.06, 26.12], [-13.85, -2.18, 26.26], [-11.8, -0.17, 26.92], [-19.83, -3.25, 6.8], [-17.85, -1.52, 7.32], [-21.74, -1.44, 7.28], [-2.0, 6.52, 8.3], [-19.77, -0.04, 8.35], [-19.82, -4.92, 9.02], [-17.79, 1.7, 9.07], [-17.78, -2.99, 9.83], [-21.8, -2.98, 9.82], [-15.82, -1.04, 10.78], [-19.8, -1.03, 10.79], [-19.8, -5.95, 11.6], [-17.81, 0.69, 11.59], [-17.81, -4.29, 12.46], [-21.77, -4.29, 12.46], [-15.83, -2.36, 13.29], [-19.79, -2.36, 13.29], [-21.77, -0.42, 14.11], [-17.81, -0.42, 14.11], [-17.81, -5.39, 14.98], [-21.77, -5.39, 14.98], [-15.83, -3.7, 15.84], [-19.79, -3.7, 15.84], [-21.77, -1.77, 16.66], [-17.81, -1.77, 16.66], [-19.79, 0.17, 17.49], [-21.77, -6.49, 17.49], [-15.83, -4.8, 18.35], [-19.79, -4.8, 18.35], [-21.77, -3.11, 19.22], [-17.81, -3.11, 19.22], [-19.79, -1.18, 20.04], [-15.83, -1.18, 20.04], [-17.81, 0.76, 20.86], [-19.79, -5.9, 20.86], [-21.79, -4.25, 21.7], [-17.78, -4.23, 21.72], [-19.78, -2.49, 22.46], [-15.8, -2.63, 22.71], [-17.73, -0.67, 23.49], [-21.84, -0.59, 23.44], [-21.82, -5.27, 24.2], [-17.87, -5.39, 24.17], [-19.83, -3.57, 24.81], [-15.81, -3.89, 25.3], [-17.85, -2.24, 26.03], [-21.69, -2.15, 25.91], [-19.8, -0.4, 26.31], [-14.68, -4.23, 50.8], [-13.96, 2.91, 49.88], [-15.42, 2.23, 49.86], [-15.03, 0.61, 49.64], [-12.44, 1.04, 49.28], [-16.5, -3.71, 49.34], [-10.57, -0.67, 49.03], [-16.26, -1.54, 48.64], [-14.06, -3.92, 48.34], [-15.18, -0.42, 48.36], [-18.77, -3.44, 48.21], [-20.36, -3.45, 48.02], [-13.66, -0.67, 47.88], [-20.75, -1.83, 47.77], [-11.92, -2.43, 47.69], [-18.31, -0.81, 47.38], [-15.88, 0.41, 47.09], [-12.25, 2.43, 47.15], [-16.46, 1.96, 46.96], [-16.09, -4.87, 47.01], [-10.77, 2.21, 46.56], [-9.75, -0.88, 46.54], [-20.66, -0.01, 45.98], [-13.61, -4.04, 45.8], [-18.13, -4.36, 45.63], [-13.73, 0.64, 45.52], [-10.96, 1.11, 45.33], [-17.8, -1.71, 45.28], [-10.55, -0.5, 45.13], [-11.93, -1.3, 45.08], [-15.23, -0.92, 44.27], [-16.62, -1.7, 44.2], [-20.31, -3.83, 43.98], [-16.21, -3.3, 43.98], [-13.47, -2.84, 43.77], [-19.98, -1.16, 43.67], [-13.72, 1.84, 43.4], [-19.48, 1.21, 43.28], [-17.37, -1.25, 42.77], [-16.43, -4.39, 42.74], [-11.17, 2.55, 42.35], [-12.77, 2.48, 42.28], [-16.94, 1.97, 42.18], [-11.32, -2.61, 42.1], [-15.26, 0.23, 41.81], [-19.72, -4.76, 41.81], [-17.22, -3.58, 41.52], [-13.58, -1.5, 41.44], [-17.76, -2.02, 41.34], [-19.35, -2.09, 41.28], [-12.12, -1.8, 40.88], [-13.16, 1.71, 40.85], [-11.05, -0.75, 40.34], [-16.81, -1.37, 40.23], [-10.55, 1.62, 39.95], [-15.07, -3.35, 39.86], [-12.33, -2.89, 39.64], [-19.12, -5.68, 39.64], [-13.9, 2.16, 39.43], [-15.3, 1.38, 39.36], [-16.58, -4.92, 38.6], [-19.95, 0.95, 38.53], [-12.75, 2.14, 38.31], [-19.54, -0.65, 38.31], [-16.8, -0.19, 38.1], [-10.44, -1.84, 38.0], [-15.07, -2.17, 37.72], [-9.94, 0.53, 37.61], [-18.72, -5.25, 37.1], [-19.76, -1.74, 37.07], [-12.52, -1.46, 36.68], [-14.12, -1.53, 36.61], [-18.29, -2.04, 36.51], [-14.65, 0.03, 36.43], [-16.61, -3.78, 36.14], [-12.16, 1.22, 36.14], [-20.55, -0.93, 35.85], [-16.91, 1.14, 35.77], [-21.09, 0.63, 35.67], [-9.81, -2.77, 35.61], [-15.45, 0.85, 35.21], [-14.51, -2.3, 35.18], [-14.38, 1.9, 34.67], [-18.16, -5.38, 34.56], [-11.9, -2.39, 34.28], [-18.4, -0.7, 34.19], [-15.66, -0.25, 33.97], [-11.57, 0.29, 33.97], [-15.25, -1.85, 33.76], [-16.65, -2.63, 33.69], [-19.96, -2.23, 32.9], [-10.42, 0.27, 32.84], [-14.08, -1.84, 32.66], [-9.96, -1.32, 32.64], [-18.17, -4.17, 32.49], [-13.78, 0.82, 32.26], [-18.32, 0.4, 31.93], [-13.09, 3.11, 31.98], [-11.15, 0.66, 31.38], [-10.12, -2.44, 31.41], [-15.8, 1.54, 31.19], [-17.34, 1.25, 30.98], [-19.65, -5.88, 30.83], [-16.06, -3.89, 30.96], [-20.0, -0.98, 30.46], [-13.58, -2.64, 30.48], [-10.96, -1.72, 30.17], [-18.32, -2.76, 30.3], [-11.48, -0.14, 29.95], [-13.05, -0.21, 29.74], [-16.78, -2.9, 29.85], [-17.53, 0.7, 29.39], [-15.8, -1.7, 29.59], [-10.48, 0.46, 28.84], [-15.91, -0.47, 27.57], [-19.54, -4.29, 28.77], [-16.88, -3.82, 28.48], [-18.55, 1.26, 28.23], [-19.95, 0.5, 28.33], [-17.77, 1.14, 26.84], [-3.8, -0.9, 50.8], [-3.08, 6.24, 49.88], [-4.53, 5.56, 49.86], [-4.14, 3.94, 49.64], [-1.55, 4.37, 49.28], [-5.62, -0.38, 49.34], [-21.45, -3.99, 49.03], [-5.38, 1.79, 48.64], [-3.17, -0.59, 48.34], [-4.29, 2.91, 48.36], [-7.88, -0.11, 48.21], [-9.48, -0.12, 48.02], [-2.77, 2.66, 47.88], [-9.87, 1.5, 47.77], [-1.04, 0.9, 47.69], [-7.43, 2.52, 47.38], [-4.99, 3.74, 47.09], [-23.13, -0.9, 47.15], [-5.57, 5.29, 46.96], [-5.2, -1.54, 47.01], [-21.66, -1.11, 46.56], [-20.64, -4.21, 46.54], [-9.77, 3.31, 45.98], [-2.72, -0.72, 45.8], [-7.24, -1.03, 45.63], [-2.85, 3.97, 45.52], [-21.85, -2.22, 45.33], [-6.92, 1.62, 45.28], [-21.44, -3.82, 45.13], [-1.05, 2.03, 45.08], [-4.34, 2.41, 44.27], [-5.74, 1.63, 44.2], [-9.42, -0.51, 43.98], [-5.33, 0.03, 43.98], [-2.59, 0.49, 43.77], [-9.09, 2.17, 43.67], [-2.83, 5.16, 43.4], [-8.59, 4.54, 43.28], [-6.48, 2.08, 42.77], [-5.54, -1.06, 42.74], [-22.06, -0.78, 42.35], [-1.88, 5.8, 42.28], [-6.05, 5.29, 42.18], [-0.43, 0.71, 42.1], [-4.38, 3.56, 41.81], [-8.83, -1.43, 41.81], [-6.33, -0.25, 41.52], [-2.7, 1.82, 41.44], [-6.87, 1.31, 41.34], [-8.46, 1.23, 41.28], [-1.23, 1.53, 40.88], [-2.27, 5.04, 40.85], [-21.93, -4.07, 40.34], [-5.92, 1.96, 40.23], [-21.43, -1.71, 39.95], [-4.19, -0.03, 39.86], [-1.44, 0.43, 39.64], [-8.24, -2.35, 39.64], [-3.02, 5.49, 39.43], [-4.41, 4.71, 39.36], [-5.69, -1.6, 38.6], [-9.07, 4.28, 38.53], [-1.87, 5.47, 38.31], [-8.66, 2.68, 38.31], [-5.92, 3.13, 38.1], [-21.33, -5.17, 38.0], [-4.18, 1.16, 37.72], [-20.83, -2.8, 37.61], [-7.83, -1.93, 37.1], [-8.87, 1.58, 37.07], [-1.64, 1.87, 36.68], [-3.23, 1.8, 36.61], [-7.4, 1.29, 36.51], [-3.76, 3.36, 36.43], [-5.73, -0.45, 36.14], [-23.05, -2.11, 36.14], [-9.66, 2.4, 35.85], [-6.03, 4.47, 35.77], [-10.2, 3.96, 35.67], [-20.7, -6.1, 35.61], [-4.56, 4.17, 35.21], [-3.62, 1.03, 35.18], [-3.49, 5.23, 34.67], [-7.27, -2.05, 34.56], [-1.01, 0.94, 34.28], [-7.52, 2.62, 34.19], [-4.77, 3.08, 33.97], [-22.45, -3.03, 33.97], [-4.37, 1.48, 33.76], [-5.76, 0.7, 33.69], [-9.03, 1.08, 32.86], [-21.33, -3.03, 32.85], [-3.21, 1.48, 32.64], [-20.96, -4.64, 32.64], [-7.24, -0.9, 32.44], [-2.88, 4.15, 32.34], [-7.4, 3.81, 32.14], [-2.38, 6.49, 31.89], [-22.17, -2.6, 31.48], [-21.14, -5.7, 31.38], [-4.96, 4.54, 30.86], [-6.57, 4.4, 30.93], [-10.61, 4.0, 30.83], [-5.1, -0.67, 30.79], [-9.09, 2.09, 30.36], [-2.63, 0.54, 30.58], [-21.98, -4.94, 30.16], [-7.25, 0.41, 29.82], [-22.43, -3.32, 30.0], [-2.24, 3.23, 29.83], [-5.74, 0.05, 29.43], [-7.1, 3.56, 29.6], [-4.57, 1.05, 28.95], [-21.33, -2.67, 29.07], [-4.39, 3.42, 28.66], [-8.64, -1.34, 28.58], [-5.81, -1.12, 28.26], [-7.64, 3.89, 28.01], [-9.12, 3.26, 27.84], [-6.4, 3.21, 27.24]], "relaxed_positions_A": [[-5.97, 3.41, 6.8], [-3.99, 5.14, 7.32], [-5.9, -1.44, 7.28], [-7.94, -0.14, 8.3], [-3.94, -0.04, 8.35], [-5.96, 1.74, 9.02], [-1.95, 1.7, 9.07], [-3.93, 3.66, 9.83], [-7.95, 3.68, 9.82], [-1.97, 5.61, 10.78], [-3.97, -1.03, 10.79], [-5.94, 0.7, 11.6], [-1.97, 0.69, 11.59], [-3.96, 2.37, 12.46], [-7.92, 2.37, 12.46], [-1.98, 4.3, 13.29], [-5.94, 4.3, 13.29], [-5.94, -0.42, 14.11], [-1.98, -0.42, 14.11], [-3.96, 1.27, 14.98], [-7.92, 1.27, 14.98], [-1.98, 2.96, 15.84], [-5.94, 2.96, 15.84], [-5.94, -1.77, 16.66], [-3.96, 4.89, 16.66], [-3.96, 0.17, 17.49], [-7.92, 0.17, 17.49], [-1.98, 1.86, 18.35], [-5.94, 1.86, 18.35], [-7.92, 3.54, 19.22], [-3.96, 3.54, 19.22], [-3.96, -1.18, 20.04], [-1.98, 5.48, 20.04], [-1.98, 0.76, 20.86], [-5.94, 0.76, 20.86], [-7.95, 2.49, 21.79], [-3.99, 2.45, 21.73], [-5.92, 4.19, 22.51], [-1.99, 4.19, 22.5], [-2.02, -0.5, 23.51], [-6.01, -0.46, 23.24], [-7.92, 1.46, 24.32], [-3.96, 1.5, 24.34], [-5.99, 3.27, 25.1], [-1.97, 3.29, 24.95], [-3.9, 4.81, 26.09], [-6.04, -1.67, 25.49], [-4.27, -0.03, 26.65], [-11.91, -3.25, 6.8], [-9.93, -1.52, 7.32], [-13.82, -1.44, 7.28], [-15.86, -0.14, 8.3], [-11.85, -0.04, 8.35], [-13.88, 1.74, 9.02], [-9.87, 1.7, 9.07], [-9.86, -2.99, 9.83], [-13.88, -2.98, 9.82], [-7.91, -1.04, 10.78], [-11.89, -1.03, 10.79], [-13.86, 0.7, 11.6], [-9.89, 0.69, 11.59], [-11.88, 2.37, 12.46], [-15.83, 2.37, 12.46], [-7.92, -2.36, 13.29], [-11.88, -2.36, 13.29], [-13.86, -0.42, 14.11], [-9.9, -0.42, 14.11], [-11.88, 1.27, 14.98], [-15.83, 1.27, 14.98], [-9.9, 2.96, 15.84], [-13.86, 2.96, 15.84], [-13.86, -1.77, 16.66], [-9.9, -1.77, 16.66], [-11.88, 0.17, 17.49], [-15.83, 0.17, 17.49], [-9.9, 1.86, 18.35], [-13.86, 1.86, 18.35], [-13.86, -3.11, 19.22], [-11.88, 3.54, 19.22], [-11.88, -1.18, 20.04], [-7.92, -1.18, 20.04], [-9.9, 0.76, 20.86], [-13.86, 0.76, 20.86], [-15.83, 2.41, 21.75], [-11.84, 2.41, 21.77], [-11.87, -2.51, 22.6], [-9.96, 4.1, 22.65], [-9.79, -0.55, 23.59], [-13.84, -0.64, 23.52], [-15.71, 1.26, 24.3], [-11.86, 1.36, 24.45], [-11.86, -3.53, 25.01], [-9.79, 3.13, 25.38], [-9.98, -2.05, 26.11], [-13.85, -2.23, 26.31], [-11.79, -0.17, 26.91], [-19.83, -3.25, 6.8], [-17.85, -1.52, 7.32], [-21.74, -1.44, 7.28], [-2.0, 6.52, 8.3], [-19.77, -0.04, 8.35], [-19.82, -4.92, 9.02], [-17.79, 1.7, 9.07], [-17.78, -2.99, 9.83], [-21.8, -2.98, 9.82], [-15.82, -1.04, 10.78], [-19.8, -1.03, 10.79], [-19.8, -5.95, 11.6], [-17.81, 0.69, 11.59], [-17.81, -4.29, 12.46], [-21.77, -4.29, 12.46], [-15.83, -2.36, 13.29], [-19.79, -2.36, 13.29], [-21.77, -0.42, 14.11], [-17.81, -0.42, 14.11], [-17.81, -5.39, 14.98], [-21.77, -5.39, 14.98], [-15.83, -3.7, 15.84], [-19.79, -3.7, 15.84], [-21.77, -1.77, 16.66], [-17.81, -1.77, 16.66], [-19.79, 0.17, 17.49], [-21.77, -6.49, 17.49], [-15.83, -4.8, 18.35], [-19.79, -4.8, 18.35], [-21.77, -3.11, 19.22], [-17.81, -3.11, 19.22], [-19.79, -1.18, 20.04], [-15.83, -1.18, 20.04], [-17.81, 0.76, 20.86], [-19.79, -5.9, 20.86], [-21.8, -4.24, 21.68], [-17.78, -4.23, 21.71], [-19.78, -2.48, 22.46], [-15.8, -2.63, 22.72], [-17.72, -0.67, 23.47], [-21.85, -0.57, 23.43], [-21.83, -5.26, 24.22], [-17.88, -5.38, 24.17], [-19.84, -3.55, 24.8], [-15.82, -3.9, 25.29], [-17.86, -2.26, 26.06], [-21.71, -2.1, 25.91], [-19.78, -0.4, 26.31], [-14.69, -4.23, 50.78], [-13.98, 2.91, 49.85], [-15.43, 2.24, 49.83], [-15.04, 0.61, 49.61], [-12.45, 1.05, 49.26], [-16.51, -3.7, 49.31], [-10.58, -0.67, 49.0], [-16.28, -1.54, 48.62], [-14.07, -3.91, 48.32], [-15.19, -0.41, 48.34], [-18.78, -3.44, 48.18], [-20.37, -3.45, 47.99], [-13.67, -0.67, 47.86], [-20.77, -1.82, 47.75], [-11.93, -2.43, 47.67], [-18.32, -0.81, 47.35], [-15.89, 0.41, 47.07], [-12.26, 2.43, 47.13], [-16.47, 1.96, 46.93], [-16.1, -4.87, 46.99], [-10.78, 2.21, 46.53], [-9.76, -0.88, 46.52], [-20.67, -0.01, 45.96], [-13.62, -4.04, 45.77], [-18.14, -4.36, 45.61], [-13.75, 0.65, 45.49], [-10.97, 1.11, 45.3], [-17.81, -1.7, 45.26], [-10.56, -0.5, 45.1], [-11.94, -1.3, 45.05], [-15.24, -0.91, 44.24], [-16.64, -1.69, 44.17], [-20.32, -3.83, 43.96], [-16.23, -3.3, 43.96], [-13.48, -2.84, 43.74], [-19.99, -1.16, 43.65], [-13.73, 1.84, 43.37], [-19.49, 1.21, 43.26], [-17.38, -1.24, 42.74], [-16.44, -4.39, 42.72], [-11.18, 2.55, 42.32], [-12.78, 2.48, 42.26], [-16.95, 1.97, 42.16], [-11.33, -2.61, 42.07], [-15.27, 0.23, 41.79], [-19.73, -4.76, 41.79], [-17.23, -3.58, 41.5], [-13.59, -1.5, 41.42], [-17.77, -2.01, 41.31], [-19.36, -2.09, 41.25], [-12.13, -1.8, 40.86], [-13.17, 1.71, 40.83], [-11.06, -0.74, 40.32], [-16.82, -1.37, 40.2], [-10.56, 1.62, 39.93], [-15.08, -3.35, 39.83], [-12.34, -2.89, 39.62], [-19.14, -5.68, 39.61], [-13.91, 2.16, 39.4], [-15.31, 1.38, 39.33], [-16.59, -4.92, 38.57], [-19.97, 0.95, 38.5], [-12.77, 2.14, 38.29], [-19.56, -0.65, 38.29], [-16.81, -0.19, 38.07], [-10.45, -1.84, 37.98], [-15.08, -2.17, 37.7], [-9.95, 0.53, 37.59], [-18.73, -5.25, 37.07], [-19.77, -1.74, 37.05], [-12.53, -1.45, 36.65], [-14.13, -1.53, 36.59], [-18.3, -2.04, 36.49], [-14.66, 0.04, 36.4], [-16.62, -3.77, 36.12], [-12.17, 1.22, 36.12], [-20.56, -0.93, 35.83], [-16.92, 1.15, 35.75], [-21.1, 0.63, 35.64], [-9.83, -2.77, 35.58], [-15.46, 0.85, 35.19], [-14.52, -2.29, 35.16], [-14.39, 1.9, 34.65], [-18.17, -5.38, 34.53], [-11.91, -2.38, 34.26], [-18.41, -0.7, 34.16], [-15.67, -0.24, 33.95], [-11.58, 0.29, 33.94], [-15.26, -1.84, 33.73], [-16.66, -2.63, 33.66], [-19.96, -2.22, 32.91], [-10.42, 0.28, 32.83], [-14.08, -1.84, 32.64], [-9.95, -1.31, 32.63], [-18.18, -4.18, 32.45], [-13.78, 0.82, 32.24], [-18.33, 0.42, 31.92], [-13.07, 3.11, 32.0], [-11.13, 0.67, 31.37], [-10.12, -2.44, 31.41], [-15.8, 1.56, 31.23], [-17.34, 1.26, 30.98], [-19.64, -5.89, 30.83], [-16.06, -3.87, 30.93], [-20.0, -1.0, 30.44], [-13.6, -2.62, 30.45], [-10.97, -1.71, 30.18], [-18.33, -2.77, 30.27], [-11.47, -0.13, 29.94], [-13.05, -0.19, 29.76], [-16.79, -2.9, 29.82], [-17.5, 0.72, 29.39], [-15.82, -1.68, 29.55], [-10.48, 0.45, 28.83], [-15.9, -0.46, 27.52], [-19.55, -4.33, 28.73], [-16.89, -3.83, 28.47], [-18.54, 1.25, 28.23], [-19.93, 0.46, 28.35], [-17.78, 1.12, 26.83], [-3.81, -0.9, 50.78], [-3.09, 6.24, 49.85], [-4.54, 5.56, 49.83], [-4.15, 3.94, 49.61], [-1.56, 4.37, 49.26], [-5.63, -0.38, 49.31], [-21.47, -3.99, 49.0], [-5.39, 1.79, 48.62], [-3.18, -0.59, 48.32], [-4.3, 2.91, 48.34], [-7.89, -0.11, 48.18], [-9.49, -0.12, 47.99], [-2.78, 2.66, 47.86], [-9.88, 1.5, 47.75], [-1.05, 0.9, 47.67], [-7.44, 2.52, 47.35], [-5.0, 3.74, 47.07], [-23.14, -0.9, 47.13], [-5.58, 5.29, 46.93], [-5.21, -1.54, 46.99], [-21.67, -1.11, 46.53], [-20.65, -4.21, 46.52], [-9.78, 3.32, 45.96], [-2.74, -0.71, 45.77], [-7.26, -1.03, 45.61], [-2.86, 3.97, 45.49], [-21.86, -2.21, 45.3], [-6.93, 1.62, 45.26], [-21.45, -3.82, 45.1], [-1.06, 2.03, 45.05], [-4.35, 2.41, 44.24], [-5.75, 1.63, 44.17], [-9.44, -0.5, 43.96], [-5.34, 0.03, 43.96], [-2.6, 0.49, 43.74], [-9.1, 2.17, 43.65], [-2.84, 5.17, 43.37], [-8.6, 4.54, 43.26], [-6.49, 2.08, 42.74], [-5.55, -1.06, 42.72], [-22.07, -0.77, 42.32], [-1.89, 5.8, 42.26], [-6.07, 5.29, 42.16], [-0.45, 0.71, 42.07], [-4.39, 3.56, 41.79], [-8.84, -1.43, 41.79], [-6.34, -0.25, 41.5], [-2.71, 1.83, 41.42], [-6.88, 1.31, 41.31], [-8.48, 1.24, 41.25], [-1.24, 1.53, 40.86], [-2.28, 5.04, 40.83], [-21.95, -4.07, 40.32], [-5.93, 1.96, 40.2], [-21.44, -1.7, 39.93], [-4.2, -0.02, 39.83], [-1.46, 0.44, 39.62], [-8.25, -2.35, 39.61], [-3.03, 5.49, 39.4], [-4.42, 4.71, 39.33], [-5.7, -1.59, 38.57], [-9.08, 4.28, 38.5], [-1.88, 5.47, 38.29], [-8.67, 2.68, 38.29], [-5.93, 3.13, 38.07], [-21.34, -5.16, 37.98], [-4.2, 1.16, 37.7], [-20.84, -2.8, 37.59], [-7.84, -1.92, 37.07], [-8.88, 1.59, 37.05], [-1.65, 1.87, 36.65], [-3.24, 1.8, 36.59], [-7.42, 1.29, 36.49], [-3.78, 3.36, 36.4], [-5.74, -0.45, 36.12], [-23.06, -2.11, 36.12], [-9.67, 2.4, 35.83], [-6.04, 4.47, 35.75], [-10.21, 3.96, 35.64], [-20.71, -6.1, 35.58], [-4.57, 4.18, 35.19], [-3.63, 1.03, 35.16], [-3.5, 5.23, 34.65], [-7.28, -2.05, 34.53], [-1.02, 0.94, 34.26], [-7.53, 2.62, 34.16], [-4.79, 3.08, 33.95], [-22.47, -3.03, 33.94], [-4.38, 1.48, 33.73], [-5.77, 0.7, 33.66], [-9.03, 1.1, 32.87], [-21.33, -3.03, 32.83], [-3.21, 1.48, 32.62], [-20.95, -4.64, 32.63], [-7.25, -0.89, 32.4], [-2.87, 4.14, 32.32], [-7.42, 3.81, 32.13], [-2.37, 6.48, 31.9], [-22.16, -2.6, 31.46], [-21.13, -5.71, 31.38], [-4.95, 4.54, 30.88], [-6.57, 4.41, 30.93], [-10.61, 4.01, 30.83], [-5.1, -0.66, 30.79], [-9.08, 2.11, 30.33], [-2.61, 0.54, 30.55], [-21.98, -4.95, 30.16], [-7.25, 0.42, 29.83], [-22.42, -3.33, 29.98], [-2.24, 3.23, 29.83], [-5.74, 0.06, 29.44], [-7.08, 3.58, 29.59], [-4.57, 1.07, 28.97], [-21.32, -2.7, 29.04], [-4.4, 3.43, 28.67], [-8.63, -1.33, 28.56], [-5.8, -1.1, 28.26], [-7.64, 3.9, 27.99], [-9.12, 3.27, 27.85], [-6.41, 3.18, 27.24]], "largest_force_eV_per_A": 0.059}, "notes_on_the_results": {"warnings": ["NaYS₂'s bare levels, and so the dipole, are those of its partly filled plane, and may be far from a real surface's. So may the line-up, where the crystals hardly bond.", "SrSiO₃'s bare levels, and so the dipole, are those of its partly filled plane, and may be far from a real surface's. So may the line-up, where the crystals hardly bond.", "The joined cell has rearranged, moving an atom of Sr in SrSiO₃ by 1.4 Å, and another search could end elsewhere."]}, "run_times": ["structure search with the learned potential PET-MAD and D3 (384 atoms): 1,244 s on 16 vCPUs (AMD EPYC).", "r²SCAN+rVV10 potentials and edges of a bulk crystal in our DFT code, 2 runs (4 to 30 atoms): 6 to 16 s each on 16 vCPUs (AMD EPYC).", "HSE06 band edges of a bulk crystal in our DFT code (4 atoms): 6 s on 16 vCPUs (AMD EPYC).", "HSE06 band edges of a bulk crystal in our DFT code (30 atoms): 9 s on 60 vCPUs (AMD EPYC).", "r²SCAN+rVV10 relaxation of a slab in our DFT code (384 atoms): 794 s on 60 vCPUs (AMD EPYC).", "r²SCAN+rVV10 single point of a slab in our DFT code (384 atoms): 446 s on 60 vCPUs (Intel Xeon).", "r²SCAN+rVV10 relaxation of a slab in our DFT code, 2 runs (144 to 240 atoms): 127 to 636 s each on 16 vCPUs (Intel Xeon).", "r²SCAN+rVV10 single point of a slab in our DFT code, 2 runs (144 to 240 atoms): 335 to 527 s each on 16 vCPUs (Intel Xeon)."]}